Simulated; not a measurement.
{"material": "amorphous Si₆₈Al₂₆Sc₆ oxynitride with 35% N", "family": "silicate, aluminate and oxynitride glasses", "design": {"Al": 26, "Mg": 0, "Sr": 0, "La": 0, "Y": 0, "Sc": 6, "Ta": 0, "Ti": 0, "nitrogen": 35}, "nominal_atomic_percent": {"Si": 26.5, "Al": 10.13, "Sc": 2.34, "O": 39.67, "N": 21.36}, "method": "One small cell of this glass, which a learned potential quenched from the melt. r²SCAN in the DFT code relaxed the atoms without spin, in a cell whose volume the potential had set, and HSE06 was run on the result. A gap lies between a cell's highest filled and lowest empty levels at Γ, so tail and defect states count. The formation energy is from the elements' crystals and O₂ and N₂ molecules, with no correction. The quench is many orders of magnitude faster than any real melt's, and the glass has no hydrogen or pores, so a deposited film may be denser or lighter. This composition may crystallise, unmix or lose nitrogen when it is really melted.", "check_against_measurements": "None of these values has been checked against measurements.", "atoms_in_the_cell": {"Al": 8, "N": 16, "O": 31, "Sc": 2, "Si": 20}, "shows_crystalline_order": false, "formation_energy_ev_per_atom": -2.294, "r2scan_gap_ev": 3.04, "hse06_gap_ev": 4.122, "relaxation": {"converged": true, "steps": 6, "energy_change_ev": -0.114, "largest_force_left_ev_per_angstrom": 0.036}, "structure_from_the_learned_potential": {"cubic_cell_side_angstrom": 9.84, "positions_angstrom": {"Al": [[1.908, 4.207, 0.499], [4.919, 4.54, 4.488], [0.329, 3.131, 2.296], [4.367, 5.78, 0.547], [3.935, 8.173, 2.557], [5.72, 5.823, 6.873], [5.563, 8.145, 5.333], [5.437, 1.317, 7.238]], "N": [[6.977, 1.088, 3.333], [4.033, 1.174, 3.185], [5.633, 9.81, 8.502], [3.564, 6.505, 2.045], [2.833, 1.333, 0.559], [3.719, 4.004, 0.324], [5.941, 6.128, 5.035], [9.144, 9.058, 2.691], [0.382, 8.104, 0.756], [5.691, 1.709, 0.762], [1.228, 1.648, 2.927], [2.238, 0.545, 5.325], [7.183, 8.439, 4.576], [1.632, 5.73, 9.495], [8.348, 0.5, 0.089], [1.215, 6.908, 3.531]], "O": [[0.795, 2.917, 5.141], [7.018, 2.022, 7.894], [4.584, 3.342, 5.888], [1.129, 5.442, 6.049], [2.297, 9.108, 2.397], [8.831, 6.397, 5.081], [2.126, 3.475, 7.335], [3.25, 5.0, 4.234], [7.583, 6.243, 2.769], [7.497, 2.816, 5.457], [5.973, 3.614, 3.476], [5.277, 9.099, 1.965], [1.224, 7.971, 6.006], [4.082, 8.531, 4.367], [6.854, 4.626, 7.373], [7.427, 7.911, 0.736], [9.288, 3.544, 7.277], [0.99, 0.388, 7.733], [9.302, 0.606, 4.859], [4.059, 5.289, 7.42], [3.168, 8.694, 7.453], [8.631, 3.27, 3.044], [6.107, 5.63, 0.602], [0.564, 2.99, 0.511], [4.32, 2.418, 8.189], [5.002, 0.424, 5.794], [4.191, 7.265, 9.272], [0.158, 7.162, 8.112], [1.516, 4.517, 2.287], [5.477, 7.614, 7.062], [8.806, 5.766, 0.448]], "Sc": [[2.138, 6.623, 7.788], [0.677, 1.117, 9.527]], "Si": [[7.295, 2.754, 3.795], [0.813, 8.223, 2.431], [8.115, 9.716, 3.915], [3.81, 0.354, 4.675], [4.678, 8.435, 8.287], [0.216, 6.64, 9.631], [1.829, 9.382, 6.673], [7.423, 6.321, 1.142], [4.149, 2.391, 0.145], [0.885, 1.386, 4.566], [0.566, 6.731, 5.123], [7.684, 3.317, 6.99], [2.595, 0.995, 2.188], [3.741, 3.689, 7.23], [8.659, 8.935, 1.006], [7.414, 6.747, 4.303], [5.57, 0.834, 2.308], [6.757, 0.902, 9.438], [0.813, 3.852, 6.434], [2.457, 5.7, 3.017]]}}, "structure_relaxed_by_dft": {"cubic_cell_side_angstrom": 9.84, "positions_angstrom": {"Al": [[1.924, 4.209, 0.496], [4.922, 4.513, 4.479], [0.315, 3.145, 2.277], [4.374, 5.771, 0.553], [3.935, 8.165, 2.536], [5.736, 5.826, 6.873], [5.561, 8.104, 5.308], [5.439, 1.324, 7.22]], "N": [[6.976, 1.092, 3.333], [4.023, 1.176, 3.17], [5.641, 9.815, 8.489], [3.568, 6.488, 2.056], [2.81, 1.309, 0.548], [3.73, 3.99, 0.348], [5.943, 6.11, 5.024], [9.14, 9.056, 2.704], [0.365, 8.096, 0.762], [5.675, 1.702, 0.755], [1.201, 1.641, 2.906], [2.226, 0.544, 5.319], [7.18, 8.427, 4.558], [1.636, 5.746, 9.517], [8.345, 0.503, 0.122], [1.218, 6.888, 3.544]], "O": [[0.781, 2.911, 5.152], [7.014, 2.033, 7.9], [4.615, 3.303, 5.893], [1.123, 5.438, 6.055], [2.285, 9.101, 2.405], [8.827, 6.412, 5.097], [2.14, 3.484, 7.321], [3.248, 4.969, 4.245], [7.602, 6.233, 2.764], [7.504, 2.859, 5.461], [5.979, 3.612, 3.457], [5.284, 9.102, 1.964], [1.213, 7.989, 6.001], [4.086, 8.535, 4.357], [6.881, 4.651, 7.402], [7.429, 7.909, 0.751], [9.298, 3.568, 7.294], [0.99, 0.41, 7.733], [9.28, 0.63, 4.863], [4.083, 5.265, 7.414], [3.157, 8.732, 7.469], [8.633, 3.279, 3.057], [6.112, 5.636, 0.603], [0.572, 2.998, 0.487], [4.312, 2.403, 8.191], [5.006, 0.44, 5.777], [4.181, 7.277, 9.265], [0.2, 7.202, 8.115], [1.526, 4.513, 2.282], [5.456, 7.613, 7.05], [8.803, 5.773, 0.416]], "Sc": [[2.139, 6.603, 7.831], [0.673, 1.132, 9.53]], "Si": [[7.297, 2.762, 3.794], [0.799, 8.204, 2.441], [8.106, 9.714, 3.915], [3.806, 0.36, 4.662], [4.664, 8.447, 8.279], [0.217, 6.646, 9.624], [1.822, 9.384, 6.682], [7.432, 6.315, 1.137], [4.132, 2.376, 0.151], [0.873, 1.389, 4.555], [0.562, 6.735, 5.142], [7.696, 3.338, 6.998], [2.583, 0.985, 2.184], [3.759, 3.675, 7.215], [8.656, 8.923, 1.02], [7.426, 6.735, 4.289], [5.563, 0.835, 2.307], [6.766, 0.911, 9.44], [0.816, 3.85, 6.439], [2.459, 5.691, 3.034]]}}, "run_times": ["a learned potential's quench at 7 K/ps in LAMMPS, 4 melts to a run, 4 runs (398 to 403 atoms): 3,384 to 3,485 s each on 4 vCPUs (AMD EPYC).", "a learned potential's quench of 6 small cells in LAMMPS (82 atoms): 400 s on 4 vCPUs (AMD EPYC).", "r²SCAN relaxation, 6 runs (77 to 82 atoms): 23 to 43 s each on 16 vCPUs (Intel Xeon).", "r²SCAN single point, 6 runs (77 to 82 atoms): 6 to 11 s each on 16 vCPUs (Intel Xeon).", "HSE06 single point, 6 runs (77 to 82 atoms): 17 to 23 s each on 16 vCPUs (Intel Xeon)."]}